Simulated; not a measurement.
{"formula": "Ac2MgIrO6", "space_group": "P2_1/c", "property": "plasma frequency and Fermi velocity", "method": {"name": "r²SCAN", "program": "The DFT code and BoltzTraP2 26.3.1", "known_error": "In our tests on 28 metals, its plasma frequencies missed the measured ones by 13% in the median and were mostly too high, most of all in the magnets Fe and FeSn, at 1.7 and 2.6 times the measured."}, "notes": ["BoltzTraP2 interpolated the bands from 586 irreducible k-points. The sums over the Fermi surface are at 300 K, without spin–orbit coupling. The plasma frequency is Drude's, unscreened. All electrons are taken to have one mean free path λ, which isn't calculated. Correlations that make electrons heavier are left out.", "These are the figures of the magnetic order that is given, and can change much with that order.", "The remaining notes are on the crystal's structure and ground state.", "Without a U, r²SCAN can turn an insulating oxide or halide with moments into a metal.", "The magnetic orders were compared without spin–orbit coupling, which is strong on Ir, and can change which is lowest.", "r²SCAN can give a metal moments that are too large, or that the real one lacks, and can choose the wrong order."], "caution": "Some of these results are doubtful; see the notes after them.", "values": {"plasma_frequency_eV": 0.46, "rms_fermi_velocity_1e5_m_per_s": 0.98, "resistivity_times_mean_free_path_1e-16_ohm_m2": 241, "lowest_plasma_frequency_eV": 0.43, "highest_plasma_frequency_eV": 0.49, "resistivity_times_mean_free_path_along_best_axis_1e-16_ohm_m2": 205, "resistivity_times_mean_free_path_along_worst_axis_1e-16_ohm_m2": 310, "spin_polarisation_of_current_percent": -100}, "structure": {"cell": {"a": 5.762, "b": 5.637, "c": 9.825, "beta": 126.1}, "sites": [["Mg", "2a", 0, 0, 0], ["Ac", "4e", 0.2534, 0.0095, 0.7501], ["Ir", "2d", 0.5, 0, 0.5], ["O", "4e", 0.1929, 0.0021, 0.2529], ["O", "4e", 0.2714, 0.7376, 0.0345], ["O", "4e", 0.2944, 0.2444, 0.0315]], "relaxed_in": "r²SCAN", "starting_structure": "a guess, made by putting other elements into another crystal's structure, and relaxing or resizing it with learned potentials"}, "ground_state": {"method": "r²SCAN", "program": "dft", "energy_above_hull_meV_per_atom": 0, "magnetic_order": "ferromagnetic"}, "notes_on_the_results": {"notes": ["The plasma frequency is 0.49 eV along a, 0.47 along b and 0.43 normal to the ab plane, with a root mean square of 0.46.", "The resistivity times λ is 205 × 10⁻¹⁶ Ω m² along a, 232 along b and 310 normal to the ab plane, with a harmonic mean of 241.", "The mean plasma frequency is 0.00 eV for the majority spin and 0.46 eV for the minority spin, which add in squares. In these sums the two spins have 0.00 and 0.11 states per eV and atom. With one relaxation time, the current's spin polarisation is 100%, in favour of the minority spin.", "In this method it has few carriers, whose number rests on a slight overlap of the bands, so these figures are only rough.", "The remaining notes are on the crystal's structure and ground state.", "Spin–orbit coupling takes the ground state's density of states at the Fermi level from 0.12 to 0.19 per eV per atom."]}, "run_times": {"this_property": ["r²SCAN single point with band energies, 5 runs (20 atoms, 400 k-points, spin-polarised): from 3.1 min (bands at 84 k-points) to 5.3 min (bands at 586 k-points) on 16 vCPUs (Intel Xeon), summing to 21 min.", "BoltzTraP2, band interpolation and Boltzmann transport, 3 runs (20 atoms, 10 bands): from 3 s (586 irreducible k-points) to 4 s (226 irreducible k-points) on 4 vCPUs (AMD EPYC), summing to 11 s.", "Together these used 5.7 vCPU-hours."]}}